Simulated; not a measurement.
{"series": "Thermal ALD from Ni(tmeda)Cl2 and AlH(CH3)2", "what_changes": "the film or its face", "about": "These values are gathered from the members' own records, and the series may have further members that aren't given here. A pair of members is compared in the methods that have both. The methods disagree on it if two put it in opposite orders, each by more than any stated margin, and it's otherwise too close to tell if one is within that margin. Signs are counted likewise. A percentage is null where the mean size is within the margin. Agreement between methods doesn't show that they're right.", "quantities": [{"quantity": "the lowest temperature at which one dose of the precursor by itself leaves a C atom a nm² in broken ligands, in K", "methods_and_checks": ["Our own mean-field simulations of thermal ALD on one face of the film, every 25 °C from 50 to 650 °C, with rate constants from plane-wave DFT: rev-vdW-DF2's structures and vibrations, and each functional's single points. Doses are 10 Pa of the precursor for 2 s and 100 Pa of each co-reactant for 10 s. optB88-vdW is close kin to rev-vdW-DF2, and RPBE has no dispersion, which can give a molecule a false barrier to landing. The model has only the film's own surface and buries free carbon only where a quantity says so, so it can miss the decomposition that ends a real window. It assumes that by-products never return, so that an uphill cycle can run, that a dose of Si or B limits itself, and that just one layer of a compound film can react in a cycle, and mixes freely. It also assumes that H and a co-reactant's own species don't crowd the precursor's, though in DFT's layers they do. Many windows rest on that, so a note gives rev-vdW-DF2's value with shared crowding where it differs. Each cycle has its own list of steps, whose choice can change a carbon-bearing precursor's growth hundreds of times, and decide whether there is any. A full layer can jam, since a step's products need their whole size in it, which can give a false lack of growth. Growth can be very sensitive to those sizes: making one residue 7% smaller cut one cycle's a hundredfold, and giving fragments that differ only in H their own sizes, in place of one, moved some onsets by over 200 K, in several functionals alike. Growth counts as the film's where it's near its composition, the precursor doesn't go on depositing with its residues, and no one foreign solid stays favoured, with over one atom a nm² of its foreign elements on the face, through all the doses (in unlimited growth, the precursor's) of the last cycle, or of most of the last ones where they swing. One usually is after some dose, so a real film may be impure. Growth doesn't count as self-limited where a longer dose of the precursor, or of a co-reactant with Al or Zn, was found to raise the deposit steeply, to several layers. All four functionals put every checked deposition from a halide, a carbonyl or RuO4 too far uphill, by about half of its enthalpy's mean size, so a lack of growth, or etching, may be false even where they agree. This model missed our pass mark against published processes (70% of each outcome right, and temperatures within 50 K, better than guessing their median and 75% in order). So did an earlier version, whose cases guided its changes. It ran at its own doses, on flat faces, and is fitted to no case, but wasn't built blind to any. Growth counted, self-limited or not, at any temperature that the paper tried, unless one foreign solid stayed favoured. The figures are rev-vdW-DF2's. Its new cases are too few for a pass. Of 6 processes that grew the metal, it grew it in 3, but all of those are just old cases with one more dose. In 6 that grew an oxide or a nitride, it grew no metal, but nothing else either. For 7 precursors, its temperatures of decomposition were a mean 219 K from the published ones (42% of the absolute temperature; +162 K with its sign), or 120 K (23%; +40 K) if their carbon can become graphite, against 85 K for guessing their median. Many of the published ones are only upper bounds, and one is disputed. On the old cases, which are no test of the changes, it grew the metal in 19 of the 24 that did (RPBE in 4, and rev-vdW-DF2 in 2 if every adsorbate crowds every other), and wrongly in 3 of the 11 that didn't. It was off by 78 K (16%; +58 K) in 18 lowest reported temperatures of growth, against 47 K for guessing, and by 267 K (50%; +255 K) in 8 of decomposition, or 126 K (24%; +37 K) with graphite, against 86 K. Temperatures outside 50 to 650 °C count as those ends, and without graphite 9 of the 15 precursors didn't decompose below 650 °C. Most of the processes that grew the metal burn the ligands of Ru, Rh or Ir, and none confirms the model's growth from a chloride, or of a silicide or an aluminide. The model also missed our pass mark on published processes for Co, Cu, Ni, Pt, W and four nitrides, with no silicide or aluminide among them. They were listed beforehand, but the model was then changed after runs on closely related cycles, and a few weren't calculated. In rev-vdW-DF2 it grew the metal in 13 of 15 that did (7 if every adsorbate crowds every other, and 4 in RPBE), though two of those were only a Cu precursor's own decomposition. The count stayed at 13 until more of nitrogen's steps were added, which made it 14, but that came after these results had been seen, so the gain is no test. It grew the metal in just 2 of 12 more that had been set aside as poorer tests. It grew a conducting nitride in 2 of 10 that did, and only from 450 °C. Of 28 that gave an oxide, another nitride or nothing, it wrongly grew the conductor in 11 (4 with that crowding), and nothing in 14. With O₂ or O₃ as the only co-reactant, all 12 processes of Co, Cu, Ni and W really gave oxides, but it gave the metal in 7. It was off by a mean 122 K (23% of the absolute temperature; +89 K with its sign) in 11 lowest reported temperatures of growth, most of all on the nitrides, against 79 K for guessing their median. In 11 temperatures of decomposition, many only bounds and none on Cu or Ni, it was off by 264 K (51%; +264 K), or 135 K (26%; +84 K) with graphite, against 66 K. Those figures count as 650 °C the 2 that didn't grow below that, and the 7 that didn't decompose (1 with graphite)."], "members": [{"member": "NiAl(100)", "note": "None up to 923 K in RPBE. Perhaps lower in rev-vdW-DF2 and r²SCAN+rVV10. Any metal from the precursor by itself grows at this compound face's rates, though it would soon cover the face, so such growth may be false. As the precursor lands, a ligand already lets go of much of its hold on the metal, so its binding includes that, and its first barriers aren't those of the whole molecule. Whether a search finds such a form is partly chance, and can make similar precursors' binding differ by over 2 eV. The precursor's carbon has no sink in the model's main runs, so any that stays shuts the face, and limits the growth by assumption. A lack of deposition by the precursor alone, or a window's upper end, is therefore no sign that it's stable. In the other limit, if its carbon can also become graphite with no barrier, which may be too easy, the precursor alone first goes on depositing at 350 °C in rev-vdW-DF2. Only bare C atoms and chains become graphite, so any other fragments can jam the face, and delay that by over 100 K. Each functional takes free Ni(tmeda)Cl2 at its own lowest spin, with 0 unpaired electrons in rev-vdW-DF2, but 2 in r²SCAN+rVV10 and 2 in RPBE. On the face they all began from rev-vdW-DF2's spin, so one that favours another may bind it too weakly, by up to several tenths of an eV. Near or below the simulated amounts of C*, DFT's layers rebuild the face or react, so their saturation is unsure, and a real face may go on reacting.", "rev-vdW-DF2": 323.0, "r²SCAN+rVV10": 323.0, "optB88-vdW": 348.0}, {"member": "NiAl(110)", "note": "With shared crowding, 598 K. The precursor's carbon has no sink in the model's main runs, so any that stays shuts the face, and limits the growth by assumption. A lack of deposition by the precursor alone, or a window's upper end, is therefore no sign that it's stable. In the other limit, if its carbon can also become graphite with no barrier, which may be too easy, the precursor alone first goes on depositing at 425 °C in rev-vdW-DF2. Only bare C atoms and chains become graphite, so any other fragments can jam the face, and delay that by over 100 K. Each functional takes free Ni(tmeda)Cl2 at its own lowest spin, with 0 unpaired electrons in rev-vdW-DF2, but 2 in r²SCAN+rVV10 and 2 in RPBE. On the face they all began from rev-vdW-DF2's spin, so one that favours another may bind it too weakly, by up to several tenths of an eV.", "rev-vdW-DF2": 448.0, "r²SCAN+rVV10": 348.0, "optB88-vdW": 648.0, "RPBE": 898.0}, {"member": "Ni₂Al₃(10-11)", "note": "None up to 923 K in rev-vdW-DF2, r²SCAN+rVV10, optB88-vdW and RPBE. As the precursor lands, a ligand already lets go of much of its hold on the metal, so its binding includes that, and its first barriers aren't those of the whole molecule. Whether a search finds such a form is partly chance, and can make similar precursors' binding differ by over 2 eV. The precursor's carbon has no sink in the model's main runs, so any that stays shuts the face, and limits the growth by assumption. A lack of deposition by the precursor alone, or a window's upper end, is therefore no sign that it's stable. In the other limit, if its carbon can also become graphite with no barrier, which may be too easy, the precursor alone still stops up to 650 °C in rev-vdW-DF2. Other residues, or fragments that don't reach bare C, can still shut the face, so that is no sign of stability either. Each functional takes free Ni(tmeda)Cl2 at its own lowest spin, with 0 unpaired electrons in rev-vdW-DF2, but 2 in r²SCAN+rVV10 and 2 in RPBE. On the face they all began from rev-vdW-DF2's spin, so one that favours another may bind it too weakly, by up to several tenths of an eV."}], "agreement": {"margin": 25.0, "all methods but RPBE": {"on_each_member's_sign": {"agree": 2, "disagree": 0}, "on_each_pair's_order": {"agree": 0, "disagree": 0, "too_close_to_tell": 1}}, "all methods": {"on_each_member's_sign": {"agree": 2, "disagree": 0}, "on_each_pair's_order": {"agree": 0, "disagree": 0, "too_close_to_tell": 1}}, "r²SCAN+rVV10 against rev-vdW-DF2": {"on_each_member's_sign": {"agree": 2, "disagree": 0}, "on_each_pair's_order": {"agree": 0, "disagree": 0, "too_close_to_tell": 1}, "mean_difference": -50.0, "mean_absolute_difference_as_percent_of_the_mean_size": 13.0, "mean_absolute_difference_in_changes_between_members_as_percent_of_their_mean_size": 80.0}, "optB88-vdW against rev-vdW-DF2": {"on_each_member's_sign": {"agree": 2, "disagree": 0}, "on_each_pair's_order": {"agree": 1, "disagree": 0}, "mean_difference": 112.0, "mean_absolute_difference_as_percent_of_the_mean_size": 29.2, "mean_absolute_difference_in_changes_between_members_as_percent_of_their_mean_size": 140.0}}}, {"quantity": "the lowest temperature at which the precursor by itself goes on depositing if its carbon can also become graphite with no barrier, in K", "methods_and_checks": ["Our own mean-field simulations of thermal ALD on one face of the film, every 25 °C from 50 to 650 °C, with rate constants from plane-wave DFT: rev-vdW-DF2's structures and vibrations, and each functional's single points. Doses are 10 Pa of the precursor for 2 s and 100 Pa of each co-reactant for 10 s. optB88-vdW is close kin to rev-vdW-DF2, and RPBE has no dispersion, which can give a molecule a false barrier to landing. The model has only the film's own surface and buries free carbon only where a quantity says so, so it can miss the decomposition that ends a real window. It assumes that by-products never return, so that an uphill cycle can run, that a dose of Si or B limits itself, and that just one layer of a compound film can react in a cycle, and mixes freely. It also assumes that H and a co-reactant's own species don't crowd the precursor's, though in DFT's layers they do. Many windows rest on that, so a note gives rev-vdW-DF2's value with shared crowding where it differs. Each cycle has its own list of steps, whose choice can change a carbon-bearing precursor's growth hundreds of times, and decide whether there is any. A full layer can jam, since a step's products need their whole size in it, which can give a false lack of growth. Growth can be very sensitive to those sizes: making one residue 7% smaller cut one cycle's a hundredfold, and giving fragments that differ only in H their own sizes, in place of one, moved some onsets by over 200 K, in several functionals alike. Growth counts as the film's where it's near its composition, the precursor doesn't go on depositing with its residues, and no one foreign solid stays favoured, with over one atom a nm² of its foreign elements on the face, through all the doses (in unlimited growth, the precursor's) of the last cycle, or of most of the last ones where they swing. One usually is after some dose, so a real film may be impure. Growth doesn't count as self-limited where a longer dose of the precursor, or of a co-reactant with Al or Zn, was found to raise the deposit steeply, to several layers. All four functionals put every checked deposition from a halide, a carbonyl or RuO4 too far uphill, by about half of its enthalpy's mean size, so a lack of growth, or etching, may be false even where they agree. This model missed our pass mark against published processes (70% of each outcome right, and temperatures within 50 K, better than guessing their median and 75% in order). So did an earlier version, whose cases guided its changes. It ran at its own doses, on flat faces, and is fitted to no case, but wasn't built blind to any. Growth counted, self-limited or not, at any temperature that the paper tried, unless one foreign solid stayed favoured. The figures are rev-vdW-DF2's. Its new cases are too few for a pass. Of 6 processes that grew the metal, it grew it in 3, but all of those are just old cases with one more dose. In 6 that grew an oxide or a nitride, it grew no metal, but nothing else either. For 7 precursors, its temperatures of decomposition were a mean 219 K from the published ones (42% of the absolute temperature; +162 K with its sign), or 120 K (23%; +40 K) if their carbon can become graphite, against 85 K for guessing their median. Many of the published ones are only upper bounds, and one is disputed. On the old cases, which are no test of the changes, it grew the metal in 19 of the 24 that did (RPBE in 4, and rev-vdW-DF2 in 2 if every adsorbate crowds every other), and wrongly in 3 of the 11 that didn't. It was off by 78 K (16%; +58 K) in 18 lowest reported temperatures of growth, against 47 K for guessing, and by 267 K (50%; +255 K) in 8 of decomposition, or 126 K (24%; +37 K) with graphite, against 86 K. Temperatures outside 50 to 650 °C count as those ends, and without graphite 9 of the 15 precursors didn't decompose below 650 °C. Most of the processes that grew the metal burn the ligands of Ru, Rh or Ir, and none confirms the model's growth from a chloride, or of a silicide or an aluminide. The model also missed our pass mark on published processes for Co, Cu, Ni, Pt, W and four nitrides, with no silicide or aluminide among them. They were listed beforehand, but the model was then changed after runs on closely related cycles, and a few weren't calculated. In rev-vdW-DF2 it grew the metal in 13 of 15 that did (7 if every adsorbate crowds every other, and 4 in RPBE), though two of those were only a Cu precursor's own decomposition. The count stayed at 13 until more of nitrogen's steps were added, which made it 14, but that came after these results had been seen, so the gain is no test. It grew the metal in just 2 of 12 more that had been set aside as poorer tests. It grew a conducting nitride in 2 of 10 that did, and only from 450 °C. Of 28 that gave an oxide, another nitride or nothing, it wrongly grew the conductor in 11 (4 with that crowding), and nothing in 14. With O₂ or O₃ as the only co-reactant, all 12 processes of Co, Cu, Ni and W really gave oxides, but it gave the metal in 7. It was off by a mean 122 K (23% of the absolute temperature; +89 K with its sign) in 11 lowest reported temperatures of growth, most of all on the nitrides, against 79 K for guessing their median. In 11 temperatures of decomposition, many only bounds and none on Cu or Ni, it was off by 264 K (51%; +264 K), or 135 K (26%; +84 K) with graphite, against 66 K. Those figures count as 650 °C the 2 that didn't grow below that, and the 7 that didn't decompose (1 with graphite)."], "members": [{"member": "NiAl(100)", "note": "With shared crowding, 648 K. Any metal from the precursor by itself grows at this compound face's rates, though it would soon cover the face, so such growth may be false. As the precursor lands, a ligand already lets go of much of its hold on the metal, so its binding includes that, and its first barriers aren't those of the whole molecule. Whether a search finds such a form is partly chance, and can make similar precursors' binding differ by over 2 eV. The precursor's carbon has no sink in the model's main runs, so any that stays shuts the face, and limits the growth by assumption. A lack of deposition by the precursor alone, or a window's upper end, is therefore no sign that it's stable. In the other limit, if its carbon can also become graphite with no barrier, which may be too easy, the precursor alone first goes on depositing at 350 °C in rev-vdW-DF2. Only bare C atoms and chains become graphite, so any other fragments can jam the face, and delay that by over 100 K. Each functional takes free Ni(tmeda)Cl2 at its own lowest spin, with 0 unpaired electrons in rev-vdW-DF2, but 2 in r²SCAN+rVV10 and 2 in RPBE. On the face they all began from rev-vdW-DF2's spin, so one that favours another may bind it too weakly, by up to several tenths of an eV. Near or below the simulated amounts of C*, DFT's layers rebuild the face or react, so their saturation is unsure, and a real face may go on reacting.", "rev-vdW-DF2": 623.0, "r²SCAN+rVV10": 648.0, "optB88-vdW": 623.0, "RPBE": 848.0}, {"member": "NiAl(110)", "note": "With shared crowding, 723 K. The precursor's carbon has no sink in the model's main runs, so any that stays shuts the face, and limits the growth by assumption. A lack of deposition by the precursor alone, or a window's upper end, is therefore no sign that it's stable. In the other limit, if its carbon can also become graphite with no barrier, which may be too easy, the precursor alone first goes on depositing at 425 °C in rev-vdW-DF2. Only bare C atoms and chains become graphite, so any other fragments can jam the face, and delay that by over 100 K. Each functional takes free Ni(tmeda)Cl2 at its own lowest spin, with 0 unpaired electrons in rev-vdW-DF2, but 2 in r²SCAN+rVV10 and 2 in RPBE. On the face they all began from rev-vdW-DF2's spin, so one that favours another may bind it too weakly, by up to several tenths of an eV.", "rev-vdW-DF2": 698.0, "r²SCAN+rVV10": 773.0, "optB88-vdW": 698.0, "RPBE": 873.0}, {"member": "Ni₂Al₃(10-11)", "note": "No temperature can be given in rev-vdW-DF2, r²SCAN+rVV10, optB88-vdW and RPBE. As the precursor lands, a ligand already lets go of much of its hold on the metal, so its binding includes that, and its first barriers aren't those of the whole molecule. Whether a search finds such a form is partly chance, and can make similar precursors' binding differ by over 2 eV. The precursor's carbon has no sink in the model's main runs, so any that stays shuts the face, and limits the growth by assumption. A lack of deposition by the precursor alone, or a window's upper end, is therefore no sign that it's stable. In the other limit, if its carbon can also become graphite with no barrier, which may be too easy, the precursor alone still stops up to 650 °C in rev-vdW-DF2. Other residues, or fragments that don't reach bare C, can still shut the face, so that is no sign of stability either. Each functional takes free Ni(tmeda)Cl2 at its own lowest spin, with 0 unpaired electrons in rev-vdW-DF2, but 2 in r²SCAN+rVV10 and 2 in RPBE. On the face they all began from rev-vdW-DF2's spin, so one that favours another may bind it too weakly, by up to several tenths of an eV."}], "agreement": {"margin": 25.0, "all methods but RPBE": {"on_each_member's_sign": {"agree": 2, "disagree": 0}, "on_each_pair's_order": {"agree": 1, "disagree": 0}}, "all methods": {"on_each_member's_sign": {"agree": 2, "disagree": 0}, "on_each_pair's_order": {"agree": 0, "disagree": 0, "too_close_to_tell": 1}}, "r²SCAN+rVV10 against rev-vdW-DF2": {"on_each_member's_sign": {"agree": 2, "disagree": 0}, "on_each_pair's_order": {"agree": 1, "disagree": 0}, "mean_difference": 50.0, "mean_absolute_difference_as_percent_of_the_mean_size": 7.6, "mean_absolute_difference_in_changes_between_members_as_percent_of_their_mean_size": 66.7}, "optB88-vdW against rev-vdW-DF2": {"on_each_member's_sign": {"agree": 2, "disagree": 0}, "on_each_pair's_order": {"agree": 1, "disagree": 0}, "mean_difference": 0.0, "mean_absolute_difference_as_percent_of_the_mean_size": 0.0, "mean_absolute_difference_in_changes_between_members_as_percent_of_their_mean_size": 0.0}, "RPBE against rev-vdW-DF2": {"on_each_member's_sign": {"agree": 2, "disagree": 0}, "on_each_pair's_order": {"agree": 0, "disagree": 0, "too_close_to_tell": 1}, "mean_difference": 200.0, "mean_absolute_difference_as_percent_of_the_mean_size": 30.3, "mean_absolute_difference_in_changes_between_members_as_percent_of_their_mean_size": 66.7}}}, {"quantity": "the width of the film's window of self-limited growth up to 400 °C, in K (25 for each temperature in it)", "methods_and_checks": ["Our own mean-field simulations of thermal ALD on one face of the film, every 25 °C from 50 to 650 °C, with rate constants from plane-wave DFT: rev-vdW-DF2's structures and vibrations, and each functional's single points. Doses are 10 Pa of the precursor for 2 s and 100 Pa of each co-reactant for 10 s. optB88-vdW is close kin to rev-vdW-DF2, and RPBE has no dispersion, which can give a molecule a false barrier to landing. The model has only the film's own surface and buries free carbon only where a quantity says so, so it can miss the decomposition that ends a real window. It assumes that by-products never return, so that an uphill cycle can run, that a dose of Si or B limits itself, and that just one layer of a compound film can react in a cycle, and mixes freely. It also assumes that H and a co-reactant's own species don't crowd the precursor's, though in DFT's layers they do. Many windows rest on that, so a note gives rev-vdW-DF2's value with shared crowding where it differs. Each cycle has its own list of steps, whose choice can change a carbon-bearing precursor's growth hundreds of times, and decide whether there is any. A full layer can jam, since a step's products need their whole size in it, which can give a false lack of growth. Growth can be very sensitive to those sizes: making one residue 7% smaller cut one cycle's a hundredfold, and giving fragments that differ only in H their own sizes, in place of one, moved some onsets by over 200 K, in several functionals alike. Growth counts as the film's where it's near its composition, the precursor doesn't go on depositing with its residues, and no one foreign solid stays favoured, with over one atom a nm² of its foreign elements on the face, through all the doses (in unlimited growth, the precursor's) of the last cycle, or of most of the last ones where they swing. One usually is after some dose, so a real film may be impure. Growth doesn't count as self-limited where a longer dose of the precursor, or of a co-reactant with Al or Zn, was found to raise the deposit steeply, to several layers. All four functionals put every checked deposition from a halide, a carbonyl or RuO4 too far uphill, by about half of its enthalpy's mean size, so a lack of growth, or etching, may be false even where they agree. This model missed our pass mark against published processes (70% of each outcome right, and temperatures within 50 K, better than guessing their median and 75% in order). So did an earlier version, whose cases guided its changes. It ran at its own doses, on flat faces, and is fitted to no case, but wasn't built blind to any. Growth counted, self-limited or not, at any temperature that the paper tried, unless one foreign solid stayed favoured. The figures are rev-vdW-DF2's. Its new cases are too few for a pass. Of 6 processes that grew the metal, it grew it in 3, but all of those are just old cases with one more dose. In 6 that grew an oxide or a nitride, it grew no metal, but nothing else either. For 7 precursors, its temperatures of decomposition were a mean 219 K from the published ones (42% of the absolute temperature; +162 K with its sign), or 120 K (23%; +40 K) if their carbon can become graphite, against 85 K for guessing their median. Many of the published ones are only upper bounds, and one is disputed. On the old cases, which are no test of the changes, it grew the metal in 19 of the 24 that did (RPBE in 4, and rev-vdW-DF2 in 2 if every adsorbate crowds every other), and wrongly in 3 of the 11 that didn't. It was off by 78 K (16%; +58 K) in 18 lowest reported temperatures of growth, against 47 K for guessing, and by 267 K (50%; +255 K) in 8 of decomposition, or 126 K (24%; +37 K) with graphite, against 86 K. Temperatures outside 50 to 650 °C count as those ends, and without graphite 9 of the 15 precursors didn't decompose below 650 °C. Most of the processes that grew the metal burn the ligands of Ru, Rh or Ir, and none confirms the model's growth from a chloride, or of a silicide or an aluminide. The model also missed our pass mark on published processes for Co, Cu, Ni, Pt, W and four nitrides, with no silicide or aluminide among them. They were listed beforehand, but the model was then changed after runs on closely related cycles, and a few weren't calculated. In rev-vdW-DF2 it grew the metal in 13 of 15 that did (7 if every adsorbate crowds every other, and 4 in RPBE), though two of those were only a Cu precursor's own decomposition. The count stayed at 13 until more of nitrogen's steps were added, which made it 14, but that came after these results had been seen, so the gain is no test. It grew the metal in just 2 of 12 more that had been set aside as poorer tests. It grew a conducting nitride in 2 of 10 that did, and only from 450 °C. Of 28 that gave an oxide, another nitride or nothing, it wrongly grew the conductor in 11 (4 with that crowding), and nothing in 14. With O₂ or O₃ as the only co-reactant, all 12 processes of Co, Cu, Ni and W really gave oxides, but it gave the metal in 7. It was off by a mean 122 K (23% of the absolute temperature; +89 K with its sign) in 11 lowest reported temperatures of growth, most of all on the nitrides, against 79 K for guessing their median. In 11 temperatures of decomposition, many only bounds and none on Cu or Ni, it was off by 264 K (51%; +264 K), or 135 K (26%; +84 K) with graphite, against 66 K. Those figures count as 650 °C the 2 that didn't grow below that, and the 7 that didn't decompose (1 with graphite)."], "members": [{"member": "NiAl(100)", "note": "Any metal from the precursor by itself grows at this compound face's rates, though it would soon cover the face, so such growth may be false. As the precursor lands, a ligand already lets go of much of its hold on the metal, so its binding includes that, and its first barriers aren't those of the whole molecule. Whether a search finds such a form is partly chance, and can make similar precursors' binding differ by over 2 eV. The precursor's carbon has no sink in the model's main runs, so any that stays shuts the face, and limits the growth by assumption. A lack of deposition by the precursor alone, or a window's upper end, is therefore no sign that it's stable. In the other limit, if its carbon can also become graphite with no barrier, which may be too easy, the precursor alone first goes on depositing at 350 °C in rev-vdW-DF2. Only bare C atoms and chains become graphite, so any other fragments can jam the face, and delay that by over 100 K. Each functional takes free Ni(tmeda)Cl2 at its own lowest spin, with 0 unpaired electrons in rev-vdW-DF2, but 2 in r²SCAN+rVV10 and 2 in RPBE. On the face they all began from rev-vdW-DF2's spin, so one that favours another may bind it too weakly, by up to several tenths of an eV. Near or below the simulated amounts of C*, DFT's layers rebuild the face or react, so their saturation is unsure, and a real face may go on reacting.", "rev-vdW-DF2": 0.0, "r²SCAN+rVV10": 0.0, "optB88-vdW": 0.0, "RPBE": 0.0}, {"member": "NiAl(110)", "note": "The precursor's carbon has no sink in the model's main runs, so any that stays shuts the face, and limits the growth by assumption. A lack of deposition by the precursor alone, or a window's upper end, is therefore no sign that it's stable. In the other limit, if its carbon can also become graphite with no barrier, which may be too easy, the precursor alone first goes on depositing at 425 °C in rev-vdW-DF2. Only bare C atoms and chains become graphite, so any other fragments can jam the face, and delay that by over 100 K. Each functional takes free Ni(tmeda)Cl2 at its own lowest spin, with 0 unpaired electrons in rev-vdW-DF2, but 2 in r²SCAN+rVV10 and 2 in RPBE. On the face they all began from rev-vdW-DF2's spin, so one that favours another may bind it too weakly, by up to several tenths of an eV. Near or below the simulated amounts of Al(CH3)*, DFT's layers rebuild the face or react, so their saturation is unsure, and a real face may go on reacting.", "rev-vdW-DF2": 0.0, "r²SCAN+rVV10": 0.0, "optB88-vdW": 0.0, "RPBE": 0.0}, {"member": "Ni₂Al₃(10-11)", "note": "With shared crowding, 25 K. As the precursor lands, a ligand already lets go of much of its hold on the metal, so its binding includes that, and its first barriers aren't those of the whole molecule. Whether a search finds such a form is partly chance, and can make similar precursors' binding differ by over 2 eV. The precursor's carbon has no sink in the model's main runs, so any that stays shuts the face, and limits the growth by assumption. A lack of deposition by the precursor alone, or a window's upper end, is therefore no sign that it's stable. In the other limit, if its carbon can also become graphite with no barrier, which may be too easy, the precursor alone still stops up to 650 °C in rev-vdW-DF2. Other residues, or fragments that don't reach bare C, can still shut the face, so that is no sign of stability either. Each functional takes free Ni(tmeda)Cl2 at its own lowest spin, with 0 unpaired electrons in rev-vdW-DF2, but 2 in r²SCAN+rVV10 and 2 in RPBE. On the face they all began from rev-vdW-DF2's spin, so one that favours another may bind it too weakly, by up to several tenths of an eV. In rev-vdW-DF2 at 375 to 400 °C a dose converts or removes nearly all of the main solid in the one layer within reach, so with a deeper reach it might go on.", "rev-vdW-DF2": 0.0, "r²SCAN+rVV10": 0.0, "optB88-vdW": 0.0, "RPBE": 0.0}], "agreement": {"margin": 25.0, "all methods but RPBE": {"on_each_member's_sign": {"agree": 0, "disagree": 0, "too_close_to_tell": 3}, "on_each_pair's_order": {"agree": 0, "disagree": 0, "too_close_to_tell": 3}}, "all methods": {"on_each_member's_sign": {"agree": 0, "disagree": 0, "too_close_to_tell": 3}, "on_each_pair's_order": {"agree": 0, "disagree": 0, "too_close_to_tell": 3}}, "r²SCAN+rVV10 against rev-vdW-DF2": {"on_each_member's_sign": {"agree": 0, "disagree": 0, "too_close_to_tell": 3}, "on_each_pair's_order": {"agree": 0, "disagree": 0, "too_close_to_tell": 3}, "mean_difference": 0.0, "mean_absolute_difference_as_percent_of_the_mean_size": null, "mean_absolute_difference_in_changes_between_members_as_percent_of_their_mean_size": null}, "optB88-vdW against rev-vdW-DF2": {"on_each_member's_sign": {"agree": 0, "disagree": 0, "too_close_to_tell": 3}, "on_each_pair's_order": {"agree": 0, "disagree": 0, "too_close_to_tell": 3}, "mean_difference": 0.0, "mean_absolute_difference_as_percent_of_the_mean_size": null, "mean_absolute_difference_in_changes_between_members_as_percent_of_their_mean_size": null}, "RPBE against rev-vdW-DF2": {"on_each_member's_sign": {"agree": 0, "disagree": 0, "too_close_to_tell": 3}, "on_each_pair's_order": {"agree": 0, "disagree": 0, "too_close_to_tell": 3}, "mean_difference": 0.0, "mean_absolute_difference_as_percent_of_the_mean_size": null, "mean_absolute_difference_in_changes_between_members_as_percent_of_their_mean_size": null}}}]}